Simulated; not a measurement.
{"series": "Adsorption of NHx on Si₀.₅Ge₀.₅(100)-(2×1), with one H on each dimer atom", "what_changes": "the number of H", "about": "These values are gathered from the members' own records, and the series may have further members that aren't given here. A pair of members is compared in the methods that have both. The methods disagree on it if two put it in opposite orders, each by more than any stated margin, and it's otherwise too close to tell if one is within that margin. Signs are counted likewise. A percentage is null where the mean size is within the margin. Agreement between methods doesn't show that they're right.", "quantities": [{"quantity": "adsorption energy, in eV", "methods_and_checks": ["Plane-wave PAW DFT, with one adsorbate in a periodic slab's cell. A learned potential proposed the poses, r²SCAN+rVV10 relaxed the best, and the other functionals took its lowest structure, which they relaxed again on metals and left as it was elsewhere, so another form may be lower in them. Each value is for the lowest structure found in which the adsorbate stays whole, counted from the clean slab and the free adsorbate, and is negative for binding. A member that reacted in every start, or in effect in its lowest structure, is missing. Reactions weren't searched for and no barrier was calculated, so a member with no remark on a lower product may be only metastable too. Members can also differ in their cell, as each one's coverage shows, and unlike surfaces in their slab's thickness and in how fully they're ended."], "members": [{"member": "N", "note": "0.8 per nm²; N bonded to the surface's Si at 1.67 Å, with 1 Si–Si bond of the slab opened; the search also met a lower product of a reaction, at -4.59 eV in r²SCAN+rVV10; its class is unchecked against measurements", "r²SCAN+rVV10": -4.24, "rev-vdW-DF2": -4.55, "RPBE-D3": -4.26, "HSE06-D3": -4.11, "ωB97M-V": -4.03}, {"member": "NH", "note": "0.8 per nm²; N bonded to the surface's Si at 1.61 Å, with 1 Ge–Si bond of the slab opened, in effect an addition, in which a Ge–Si bond has opened and an H of the slab has moved to another atom; the search also met a lower product of a reaction, at -4.71 eV in r²SCAN+rVV10; its class is unchecked against measurements", "r²SCAN+rVV10": -2.72, "rev-vdW-DF2": -2.99, "RPBE-D3": -2.81, "HSE06-D3": -2.7, "ωB97M-V": -2.79}, {"member": "NH2", "note": "0.8 per nm²; N bonded to the surface's Si at 1.72 Å, with 1 Ge–Si bond of the slab opened; its class is unchecked against measurements", "r²SCAN+rVV10": -1.89, "rev-vdW-DF2": -2.02, "RPBE-D3": -1.86, "HSE06-D3": -1.93, "ωB97M-V": -1.99}, {"member": "NH3", "note": "0.8 per nm²; no bond to the surface; its class is unchecked against measurements", "r²SCAN+rVV10": -0.27, "rev-vdW-DF2": -0.25, "RPBE-D3": -0.24, "HSE06-D3": -0.28, "ωB97M-V": -0.32}], "agreement": {"margin": 0.05, "all methods": {"on_each_member's_sign": {"agree": 4, "disagree": 0}, "on_each_pair's_order": {"agree": 6, "disagree": 0}}, "rev-vdW-DF2 against r²SCAN+rVV10": {"on_each_member's_sign": {"agree": 4, "disagree": 0}, "on_each_pair's_order": {"agree": 6, "disagree": 0}, "mean_difference": -0.172, "mean_absolute_difference_as_percent_of_the_mean_size": 8.0, "mean_absolute_difference_in_changes_between_members_as_percent_of_their_mean_size": 8.9}, "RPBE-D3 against r²SCAN+rVV10": {"on_each_member's_sign": {"agree": 4, "disagree": 0}, "on_each_pair's_order": {"agree": 6, "disagree": 0}, "mean_difference": -0.0125, "mean_absolute_difference_as_percent_of_the_mean_size": 1.9, "mean_absolute_difference_in_changes_between_members_as_percent_of_their_mean_size": 3.2}, "HSE06-D3 against r²SCAN+rVV10": {"on_each_member's_sign": {"agree": 4, "disagree": 0}, "on_each_pair's_order": {"agree": 6, "disagree": 0}, "mean_difference": 0.025, "mean_absolute_difference_as_percent_of_the_mean_size": 2.2, "mean_absolute_difference_in_changes_between_members_as_percent_of_their_mean_size": 4.2}, "ωB97M-V against r²SCAN+rVV10": {"on_each_member's_sign": {"agree": 4, "disagree": 0}, "on_each_pair's_order": {"agree": 6, "disagree": 0}, "mean_difference": -0.0025, "mean_absolute_difference_as_percent_of_the_mean_size": 4.7, "mean_absolute_difference_in_changes_between_members_as_percent_of_their_mean_size": 7.5}}}]}